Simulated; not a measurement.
{"material": "Pa-3 PdSb₂(110) on I-42m Cu₂HgGeS₄(110)", "family": "metals on semiconductors and insulators", "design": {"substrate": "Cu2HgGeS4", "film": "PdSb2", "fit": 1}, "method": "One abrupt interface between two stoichiometric slabs in vacuum, at 0 K, with the film strained to the substrate. Indices are on the axes of each space group's standard setting. Each crystal was relaxed beforehand in r²SCAN+rVV10 in VASP. The learned potential PET-MAD ranked its faces and endings, and with D3 chose the arrangement, and but for magnetic metals and some other magnets set the film's thinning and inner displacements and each slab's far face, which DFT holds as they are. r²SCAN+rVV10 in our DFT code (PAW, 480 eV, dipole correction) relaxed up to 6 Å on each side of the interface, and the same atoms of each slab alone, for up to three pairs of endings. The values are those of the pair with the highest work of separation less the cost of its two cuts, which is the potential's less what the bare slabs gain in DFT. Band edges are those of the unstrained bulk crystals in HSE06, plus any spin–orbit shift from r²SCAN in VASP, lined up by the atoms' potentials in each slab's middle, and followed to the interface along any field there.", "check_against_measurements": {"summary": "The barriers were compared with published measurements on 249 pairs, whatever face was measured and with a pair's two barriers related by its measured gap, and were 0.45 eV off for electrons and 0.53 for holes (root mean square), with the largest misses on wide gaps. Their differences between two substrates under one metal beat predicting none, though for electrons only narrowly without the gaps of over 5 eV, but those between two metals on one substrate didn't: they were 0.44 eV off against 0.38, though 70% of those measured at 0.2 eV or more had the right sign. The works were compared with those of 62 pairs, mostly from liquid drops on ceramics or glass and then raised by 28% (the median by which the solid metals' calculated surface energies exceed their liquids' measured surface tensions), and were 0.76 J/m² too high on average, most of all on nitrides, SiC and diamond, and their differences were worse than predicting none (1.04 against 0.54 J/m²). The dipole is unchecked. Where two metals' barriers were calculated to differ by 0.65 eV or more, the measured difference was typically a third of that, so a ranking of metals is the calculation's, and may not hold in real contacts. The 25 electron barriers that were calculated at 0.6 eV or less, with 1.5 eV or more for holes, were 0.5 eV too low on average. About a fifth of the library was added after this comparison: most of its magnets, ordered alloys and semimetals, every crystal of over 24 atoms, and those with Pr, Nd or a noble gas. Eleven electron barriers with those metals, seven of them Cr's, were then 0.77 eV off, or 0.43 without Cr on BN, which was 2.2 eV too low. Three more were stopped unfinished.", "properties": {"electron barrier": {"bar": "missed, with an error in a change of substrate of 0.63 eV, against a bar of 0.40 and 1.31 for predicting no change", "least_change_taken_as_resolved": "0.65 eV"}, "hole barrier": {"bar": "missed, with an error in a change of substrate of 0.80 eV, against a bar of 0.40 and 1.71 for predicting no change", "least_change_taken_as_resolved": "0.8 eV"}}, "failed": {"a barrier's change between two metals on one substrate": "an error of 0.44 eV, against a bar of 0.40 and 0.38 for predicting no change", "work of separation": "an error in a change of 1.04 J/m², against a bar of 0.45 and 0.54 for predicting no change"}}, "known_limit": "Against measurements of liquid metals on crystals with a gap, this method's works of separation did worse than predicting no change. They are those of ideal, clean faces, and can be many times the measured ones, above all on diamond, SiC and nitrides. Our DFT code often warns that a k-mesh, which is shifted off Γ, lacks the crystal's symmetry. For 107 bulk crystals with that warning, the HSE06 gaps were within 0.1 eV of VASP's. Its effect on the slabs is untested.", "warnings": ["Spin–orbit coupling may close or invert Cu₂HgGeS₄'s gap, which these edges don't allow for, so they may be out by a few tenths of an eV.", "Nothing tests how far the two crystals would react in time, or whether this interface could be grown. Other faces, endings or oxygen contents can give very different values."], "caution": "Some of these results are doubtful; see the notes after them.", "substrate": {"formula": "Cu2HgGeS4", "space_group": "I-42m", "lattice_lengths_A": [5.491, 5.491, 10.44], "face": "(110)", "cells_in_the_ending": 1, "outer_planes_before_relaxing": "CuS, HgGeS₂ at 1.9 Å (the cut goes through a plane of Cu₂S₂, and leaves it partly filled, with CuS)", "on_the_relaxed_bare_face": "each element's outermost atom lies at a depth of 0.0 Å for S, 0.8 Å for Cu, 1.9 Å for Ge and 2.4 Å for Hg", "hse06_gap_eV": 1.08, "r2scan_rvv10_gap_without_spin_orbit_coupling_eV": 0.31, "spin_orbit_coupling_included": true, "bare_ionisation_energy_eV": 6.09, "bare_electron_affinity_eV": 5.01}, "film": {"formula": "PdSb2", "space_group": "Pa-3", "lattice_lengths_A": [6.495, 6.495, 6.495], "face": "(110)", "cells_in_the_ending": 1, "outer_planes_before_relaxing": "Pd₂Sb₂, Sb₂ at 1.1 Å, Pd₂Sb₂ at 2.3 Å", "on_the_relaxed_bare_face": "each element's outermost atom lies at a depth of 0.0 Å for Sb and 0.2 Å for Pd", "note": "The lattice lengths are the unstrained crystal's, and the bare levels the strained film's.", "bare_work_function_eV": 4.6}, "fit": "2 cells of PdSb₂(110) on 3 of Cu₂HgGeS₄(110), with [001] along [1-11], in 121.6 Å² and 216 atoms; the film is strained by +3.5% and −1.6% in the plane and −0.9% along its normal", "values": {"electron_barrier_eV": 0.55, "hole_barrier_eV": 0.53, "work_of_separation_J_per_m2": 1.01, "shortest_distance_across_A": 2.36, "interface_dipole_eV": -0.97}, "standard_errors": {"electron_barrier_eV": 0.2, "hole_barrier_eV": 0.2, "interface_dipole_eV": 0.2}, "definitions": {"electron_barrier_eV": "The substrate's conduction edge less the Fermi level.", "hole_barrier_eV": "The Fermi level less the substrate's valence edge.", "work_of_separation_J_per_m2": "The energy to part the interface into two relaxed slabs, with the film still strained.", "shortest_distance_across_A": "The shortest distance between an atom of the substrate and one of the film.", "interface_dipole_eV": "How far joining raises the film's levels against the substrate's, from where a common vacuum level puts them.", "standard_errors": "Rough allowances for tied endings, a field in a slab, charge in r²SCAN's bands or a semimetal's gap on the k-mesh. They aren't statistical, and leave out the method's own error."}, "search": ["the learned potential PET-MAD, with D3's dispersion, relaxed 48 placings of 3 pairs of endings, and has a work of separation of 1.10 J/m² for this one", "Cu₂HgGeS₄ ends, before relaxing and in one cell of its face, in CuS, HgGeS₂ at 1.9 Å (the cut goes through a plane of Cu₂S₂, and leaves it partly filled, with CuS)", "PdSb₂ ends, before relaxing and in one cell of its face, in Pd₂Sb₂, Sb₂ at 1.1 Å, Pd₂Sb₂ at 2.3 Å"], "other_endings": ["in the same DFT with PdSb₂ ending in Sb, Pd₂Sb₂ at 1.2 Å, Sb₂ at 2.3 Å (the cut goes through a plane of Sb₂, and leaves it partly filled, with Sb), which ranks 0.14 J/m² behind: electron barrier 0.60 eV, hole barrier 0.48 eV, dipole −1.01 eV and work of separation 0.85 J/m², with a bare work function of 4.61 eV for PdSb₂ and Pd–S nearest across (its joined cell's furthest atom, of Hg, moved 1.80 Å; less sure, for charge in r²SCAN's own bands and a rearranged joined cell)", "in the same DFT with PdSb₂ ending in Sb₂, Pd₂Sb₂ at 1.2 Å, Sb₂ at 2.3 Å, which ranks 0.31 J/m² behind: electron barrier 0.42 eV, hole barrier 0.66 eV, dipole −0.77 eV and work of separation 0.70 J/m², with a bare work function of 4.66 eV for PdSb₂ and Sb–S nearest across (its joined cell's furthest atom, of Sb, moved 1.46 Å; less sure, for a rearranged joined cell)"], "bonding": "shortest distance across 2.36 Å (Pd–S, the film's atom first); contacts within 1.17 times their covalent radii and 0.7 Å of both atoms' shortest: Pd–S 2.5 per nm² at 2.36–2.56 Å, Sb–S 0.8 per nm² at 2.46 Å, Sb–Cu 3.3 per nm² at 2.56–2.73 Å, Pd–Cu 2.5 per nm² at 2.56–2.99 Å, Pd–Hg 0.8 per nm² at 2.78 Å, Sb–Hg 1.6 per nm² at 2.79–2.83 Å", "structure": {"cell_A": [[6.506, 0.0, 0.0], [0.893, 18.693, 0.0], [0.0, 0.0, 50.4]], "symbols": "Cu S Hg Ge S S S Cu Cu S Hg Ge S S S Cu Cu S Hg Ge S S S Cu Cu S Hg Ge S S S Cu Cu S Hg Ge S S S Cu Cu S Hg Ge S S S Cu Cu S Hg Ge S S S Cu Cu S Hg Ge S S S Cu Cu S Hg Ge S S S Cu Cu S Hg Ge S S S Cu Cu S Hg Ge S S S Cu Cu S Hg Ge S S S Cu Cu S Hg Ge S S S Cu Cu S Hg Ge S S S Cu Cu S Hg Ge S S S Cu Cu S Hg Ge S S S Cu Cu S Hg Ge S S S Cu Cu S Hg Ge S S S Cu Sb Sb Pd Pd Sb Sb Sb Sb Pd Pd Sb Sb Sb Sb Pd Pd Sb Sb Sb Sb Pd Pd Sb Sb Sb Sb Pd Pd Sb Sb Sb Sb Pd Pd Sb Sb Sb Sb Pd Pd Sb Sb Sb Sb Pd Pd Sb Sb Sb Sb Pd Pd Sb Sb Sb Sb Pd Pd Sb Sb Sb Sb Pd Pd Sb Sb Sb Sb Pd Pd Sb Sb", "substrate_atoms": 144, "positions_from_the_learned_potential_A": [[3.71, 0.48, 7.44], [5.65, 0.71, 6.65], [2.74, 3.1, 9.05], [6.45, 0.01, 8.53], [2.13, 0.64, 8.83], [4.92, 4.01, 8.53], [5.41, 0.83, 10.4], [5.5, 3.14, 10.56], [1.45, 6.19, 10.68], [1.16, 3.95, 10.82], [0.0, 0.0, 12.56], [2.32, 3.12, 12.56], [4.5, 3.67, 12.56], [2.41, 0.87, 12.56], [1.18, 3.96, 14.31], [3.25, 0.0, 14.5], [5.57, 3.12, 14.5], [5.37, 0.84, 14.7], [2.32, 3.12, 16.45], [0.0, 0.0, 16.45], [2.18, 0.56, 16.45], [4.73, 3.98, 16.45], [5.37, 0.84, 18.19], [5.57, 3.12, 18.39], [3.25, 0.0, 18.39], [1.18, 3.96, 18.58], [0.0, 0.0, 20.33], [2.32, 3.12, 20.33], [4.5, 3.67, 20.33], [2.41, 0.87, 20.33], [1.18, 3.96, 22.08], [3.25, 0.0, 22.27], [5.57, 3.12, 22.27], [5.37, 0.84, 22.46], [2.32, 3.12, 24.21], [0.0, 0.0, 24.21], [2.18, 0.56, 24.21], [4.73, 3.98, 24.21], [5.44, 0.81, 26.04], [5.68, 3.05, 26.06], [1.37, 6.27, 26.16], [1.23, 3.99, 26.23], [6.52, 0.35, 28.39], [2.53, 3.13, 27.85], [4.6, 3.94, 27.84], [2.63, 0.97, 28.11], [1.52, 4.35, 29.45], [5.89, 3.69, 29.61], [1.84, 6.71, 7.44], [3.78, 6.94, 6.65], [0.87, 9.33, 9.05], [4.58, 6.24, 8.53], [6.76, 6.87, 8.83], [3.04, 10.24, 8.53], [3.54, 7.06, 10.4], [3.63, 9.37, 10.56], [6.09, 12.43, 10.68], [5.79, 10.18, 10.82], [4.63, 6.23, 12.56], [6.95, 9.35, 12.56], [2.62, 9.9, 12.56], [0.54, 7.1, 12.56], [5.82, 10.19, 14.31], [1.38, 6.23, 14.5], [3.7, 9.35, 14.5], [3.5, 7.08, 14.7], [0.45, 9.35, 16.45], [4.63, 6.23, 16.45], [6.81, 6.79, 16.45], [2.86, 10.22, 16.45], [3.5, 7.08, 18.19], [3.7, 9.35, 18.39], [1.38, 6.23, 18.39], [5.82, 10.19, 18.58], [4.63, 6.23, 20.33], [0.45, 9.35, 20.33], [2.62, 9.9, 20.33], [0.54, 7.1, 20.33], [5.82, 10.19, 22.08], [1.38, 6.23, 22.27], [3.7, 9.35, 22.27], [3.5, 7.08, 22.46], [6.95, 9.35, 24.21], [4.63, 6.23, 24.21], [6.81, 6.79, 24.21], [2.86, 10.22, 24.21], [3.48, 7.06, 25.97], [3.53, 9.33, 26.22], [5.97, 12.46, 26.19], [5.65, 10.18, 26.31], [4.13, 6.49, 28.55], [6.66, 9.1, 28.01], [2.28, 9.88, 28.07], [0.34, 6.95, 28.02], [5.29, 9.42, 29.88], [3.02, 8.56, 29.77], [6.48, 12.94, 7.44], [1.91, 13.17, 6.65], [5.5, 15.56, 9.05], [2.71, 12.47, 8.53], [4.89, 13.1, 8.83], [1.17, 16.47, 8.53], [1.67, 13.29, 10.4], [1.76, 15.6, 10.56], [4.22, 18.66, 10.68], [3.92, 16.41, 10.82], [2.76, 12.46, 12.56], [5.08, 15.58, 12.56], [7.26, 16.13, 12.56], [5.17, 13.33, 12.56], [3.95, 16.42, 14.31], [6.02, 12.46, 14.5], [1.83, 15.58, 14.5], [1.63, 13.31, 14.7], [5.08, 15.58, 16.45], [2.76, 12.46, 16.45], [4.94, 13.02, 16.45], [0.99, 16.45, 16.45], [1.63, 13.31, 18.19], [1.83, 15.58, 18.39], [6.02, 12.46, 18.39], [3.95, 16.42, 18.58], [2.76, 12.46, 20.33], [5.08, 15.58, 20.33], [7.26, 16.13, 20.33], [5.17, 13.33, 20.33], [3.95, 16.42, 22.08], [6.02, 12.46, 22.27], [1.83, 15.58, 22.27], [1.63, 13.31, 22.46], [5.08, 15.58, 24.21], [2.76, 12.46, 24.21], [4.94, 13.02, 24.21], [0.99, 16.45, 24.21], [1.62, 13.29, 26.01], [1.85, 15.57, 26.18], [3.28, 0.04, 26.16], [3.95, 16.45, 26.26], [2.54, 12.86, 28.37], [5.12, 15.55, 27.98], [7.24, 16.31, 28.05], [5.25, 13.37, 28.11], [3.95, 16.63, 29.57], [1.65, 16.04, 30.07], [4.07, 3.54, 43.75], [1.84, 11.43, 43.57], [2.13, 9.16, 42.29], [1.85, 4.33, 42.32], [4.59, 10.23, 42.39], [6.39, 7.74, 42.47], [2.77, 6.68, 41.46], [5.8, 4.37, 41.47], [5.36, 11.45, 40.1], [5.21, 6.77, 40.21], [1.23, 10.32, 40.14], [2.52, 3.23, 40.06], [4.46, 9.1, 39.05], [1.16, 6.82, 39.1], [1.8, 4.47, 37.89], [2.02, 9.15, 37.88], [4.26, 5.65, 37.89], [5.85, 3.29, 37.88], [2.95, 11.45, 36.77], [6.08, 9.12, 36.71], [5.14, 6.8, 35.62], [5.4, 11.49, 35.63], [1.03, 5.67, 35.63], [2.75, 7.93, 35.63], [4.14, 4.55, 34.41], [1.31, 11.51, 34.45], [2.08, 9.16, 33.42], [1.64, 4.59, 33.29], [4.52, 10.37, 33.36], [6.07, 7.97, 33.35], [2.48, 6.94, 31.93], [5.7, 4.79, 32.01], [5.65, 11.47, 31.09], [4.97, 7.18, 31.06], [1.58, 10.39, 31.16], [2.3, 3.0, 31.35], [4.52, 12.88, 43.75], [1.39, 2.08, 43.57], [2.58, 18.51, 42.29], [2.3, 13.68, 42.32], [4.14, 0.88, 42.39], [6.84, 17.09, 42.47], [3.22, 16.02, 41.46], [6.25, 13.71, 41.47], [4.91, 2.1, 40.1], [5.66, 16.12, 40.21], [0.78, 0.98, 40.14], [2.97, 12.57, 40.06], [4.9, 18.44, 39.05], [1.6, 16.16, 39.1], [2.25, 13.82, 37.89], [2.47, 18.49, 37.88], [4.71, 14.99, 37.89], [6.3, 12.64, 37.88], [2.51, 2.11, 36.77], [6.53, 18.47, 36.71], [5.62, 16.12, 35.63], [4.9, 2.16, 35.58], [1.54, 14.98, 35.59], [3.21, 17.3, 35.61], [4.8, 13.83, 34.44], [0.82, 2.23, 34.46], [2.4, 18.48, 33.36], [2.33, 13.78, 33.36], [3.97, 0.86, 33.41], [6.5, 17.23, 33.37], [3.02, 16.11, 32.23], [6.46, 13.78, 32.09], [4.74, 2.31, 31.39], [5.55, 16.09, 31.26], [0.37, 0.91, 31.14], [3.25, 12.66, 31.05]], "relaxed_positions_A": [[3.71, 0.48, 7.44], [5.65, 0.71, 6.65], [2.74, 3.1, 9.05], [6.45, 0.01, 8.53], [2.13, 0.64, 8.83], [4.92, 4.01, 8.53], [5.41, 0.83, 10.4], [5.5, 3.14, 10.56], [1.45, 6.19, 10.68], [1.16, 3.95, 10.82], [0.0, 0.0, 12.56], [2.32, 3.12, 12.56], [4.5, 3.67, 12.56], [2.41, 0.87, 12.56], [1.18, 3.96, 14.31], [3.25, 0.0, 14.5], [5.57, 3.12, 14.5], [5.37, 0.84, 14.7], [2.32, 3.12, 16.45], [0.0, 0.0, 16.45], [2.18, 0.56, 16.45], [4.73, 3.98, 16.45], [5.37, 0.84, 18.19], [5.57, 3.12, 18.39], [3.25, 0.0, 18.39], [1.18, 3.96, 18.58], [0.0, 0.0, 20.33], [2.32, 3.12, 20.33], [4.5, 3.67, 20.33], [2.41, 0.87, 20.33], [1.18, 3.96, 22.08], [3.25, 0.0, 22.27], [5.57, 3.12, 22.27], [5.37, 0.84, 22.46], [2.32, 3.12, 24.21], [0.0, 0.0, 24.21], [2.18, 0.56, 24.21], [4.73, 3.98, 24.21], [5.45, 0.78, 26.06], [5.67, 3.02, 26.06], [1.36, 6.25, 26.16], [1.23, 3.97, 26.24], [6.54, 0.28, 28.46], [2.52, 3.11, 27.85], [4.6, 3.91, 27.84], [2.62, 0.95, 28.13], [1.52, 4.36, 29.45], [5.83, 3.86, 29.66], [1.84, 6.71, 7.44], [3.78, 6.94, 6.65], [0.87, 9.33, 9.05], [4.58, 6.24, 8.53], [6.76, 6.87, 8.83], [3.04, 10.24, 8.53], [3.54, 7.06, 10.4], [3.63, 9.37, 10.56], [6.09, 12.43, 10.68], [5.79, 10.18, 10.82], [4.63, 6.23, 12.56], [6.95, 9.35, 12.56], [2.62, 9.9, 12.56], [0.54, 7.1, 12.56], [5.82, 10.19, 14.31], [1.38, 6.23, 14.5], [3.7, 9.35, 14.5], [3.5, 7.08, 14.7], [0.45, 9.35, 16.45], [4.63, 6.23, 16.45], [6.81, 6.79, 16.45], [2.86, 10.22, 16.45], [3.5, 7.08, 18.19], [3.7, 9.35, 18.39], [1.38, 6.23, 18.39], [5.82, 10.19, 18.58], [4.63, 6.23, 20.33], [0.45, 9.35, 20.33], [2.62, 9.9, 20.33], [0.54, 7.1, 20.33], [5.82, 10.19, 22.08], [1.38, 6.23, 22.27], [3.7, 9.35, 22.27], [3.5, 7.08, 22.46], [6.95, 9.35, 24.21], [4.63, 6.23, 24.21], [6.81, 6.79, 24.21], [2.86, 10.22, 24.21], [3.47, 7.05, 26.0], [3.52, 9.34, 26.21], [5.98, 12.44, 26.15], [5.66, 10.16, 26.32], [4.18, 6.5, 28.55], [6.67, 9.11, 28.02], [2.28, 9.89, 28.09], [0.35, 6.94, 28.03], [5.32, 9.44, 29.9], [3.07, 8.59, 29.8], [6.48, 12.94, 7.44], [1.91, 13.17, 6.65], [5.5, 15.56, 9.05], [2.71, 12.47, 8.53], [4.89, 13.1, 8.83], [1.17, 16.47, 8.53], [1.67, 13.29, 10.4], [1.76, 15.6, 10.56], [4.22, 18.66, 10.68], [3.92, 16.41, 10.82], [2.76, 12.46, 12.56], [5.08, 15.58, 12.56], [7.26, 16.13, 12.56], [5.17, 13.33, 12.56], [3.95, 16.42, 14.31], [6.02, 12.46, 14.5], [1.83, 15.58, 14.5], [1.63, 13.31, 14.7], [5.08, 15.58, 16.45], [2.76, 12.46, 16.45], [4.94, 13.02, 16.45], [0.99, 16.45, 16.45], [1.63, 13.31, 18.19], [1.83, 15.58, 18.39], [6.02, 12.46, 18.39], [3.95, 16.42, 18.58], [2.76, 12.46, 20.33], [5.08, 15.58, 20.33], [7.26, 16.13, 20.33], [5.17, 13.33, 20.33], [3.95, 16.42, 22.08], [6.02, 12.46, 22.27], [1.83, 15.58, 22.27], [1.63, 13.31, 22.46], [5.08, 15.58, 24.21], [2.76, 12.46, 24.21], [4.94, 13.02, 24.21], [0.99, 16.45, 24.21], [1.63, 13.26, 26.02], [1.86, 15.54, 26.15], [3.27, 0.03, 26.16], [3.96, 16.43, 26.26], [2.52, 12.99, 28.45], [5.15, 15.5, 27.94], [7.26, 16.3, 28.01], [5.29, 13.33, 28.08], [3.99, 16.52, 29.56], [1.69, 15.99, 30.0], [4.06, 3.54, 43.78], [1.83, 11.43, 43.6], [2.12, 9.17, 42.32], [1.84, 4.33, 42.36], [4.58, 10.23, 42.42], [6.38, 7.75, 42.5], [2.76, 6.68, 41.49], [5.79, 4.37, 41.5], [5.35, 11.45, 40.14], [5.2, 6.78, 40.25], [1.22, 10.33, 40.18], [2.51, 3.23, 40.09], [4.45, 9.1, 39.09], [1.15, 6.82, 39.13], [1.79, 4.48, 37.92], [2.01, 9.15, 37.92], [4.25, 5.65, 37.92], [5.84, 3.3, 37.91], [2.95, 11.46, 36.8], [6.07, 9.12, 36.74], [5.14, 6.81, 35.64], [5.41, 11.49, 35.64], [1.04, 5.7, 35.67], [2.76, 7.96, 35.64], [4.14, 4.56, 34.46], [1.31, 11.51, 34.48], [2.08, 9.15, 33.41], [1.65, 4.59, 33.35], [4.52, 10.4, 33.35], [6.08, 8.02, 33.39], [2.54, 6.92, 31.9], [5.73, 4.81, 32.08], [5.69, 11.53, 31.12], [5.05, 7.19, 31.09], [1.58, 10.42, 31.17], [2.29, 3.05, 31.38], [4.51, 12.89, 43.78], [1.38, 2.09, 43.6], [2.57, 18.51, 42.32], [2.29, 13.68, 42.36], [4.13, 0.89, 42.42], [6.83, 17.09, 42.5], [3.21, 16.03, 41.49], [6.24, 13.72, 41.5], [4.9, 2.11, 40.14], [5.65, 16.12, 40.25], [0.77, 0.98, 40.18], [2.96, 12.58, 40.09], [4.9, 18.45, 39.09], [1.6, 16.17, 39.13], [2.24, 13.82, 37.92], [2.46, 18.5, 37.92], [4.7, 15.0, 37.92], [6.29, 12.64, 37.91], [2.5, 2.11, 36.8], [6.52, 18.47, 36.74], [5.62, 16.13, 35.67], [4.89, 2.16, 35.61], [1.54, 14.99, 35.64], [3.21, 17.3, 35.63], [4.82, 13.83, 34.46], [0.79, 2.24, 34.51], [2.36, 18.5, 33.4], [2.34, 13.79, 33.39], [3.94, 0.88, 33.42], [6.46, 17.26, 33.46], [2.93, 16.14, 32.23], [6.51, 13.85, 32.09], [4.73, 2.36, 31.42], [5.52, 16.14, 31.32], [0.37, 0.96, 31.19], [3.28, 12.67, 31.12]], "largest_force_eV_per_A": 0.031}, "notes_on_the_results": {"warnings": ["Cu₂HgGeS₄'s bare levels, and so the dipole, are those of its partly filled plane, and may be far from a real surface's. So may the line-up, where the crystals hardly bond.", "The Fermi level has reached r²SCAN's own valence band, whose carriers hold it back, so the barriers are less sure. The edges are read just behind the relaxed atoms."]}, "run_times": ["structure search with the learned potential PET-MAD and D3 (216 atoms): 429 s on 16 vCPUs (AMD EPYC).", "r²SCAN+rVV10 potentials and edges of a bulk crystal in our DFT code (8 atoms): 6 s on 16 vCPUs (AMD EPYC).", "HSE06 band edges of a bulk crystal in our DFT code (8 atoms): 14 s on 16 vCPUs (AMD EPYC).", "r²SCAN+rVV10 relaxation of a slab in our DFT code, 3 runs (216 atoms): 681 to 1,089 s each on 60 vCPUs (AMD EPYC, Intel Xeon).", "r²SCAN+rVV10 single point of a slab in our DFT code, 3 runs (216 atoms): 369 to 518 s each on 60 vCPUs (AMD EPYC, Intel Xeon).", "r²SCAN+rVV10 relaxation of a slab in our DFT code, 4 runs (72 to 144 atoms): 308 to 386 s each on 16 vCPUs (AMD EPYC, Intel Xeon).", "r²SCAN+rVV10 single point of a slab in our DFT code, 4 runs (72 to 144 atoms): 67 to 440 s each on 16 vCPUs (AMD EPYC, Intel Xeon)."]}